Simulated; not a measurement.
{"material": "I4/mmm Sr₃Ti₂O₇(001) on I4/mmm BaO₂(001)", "family": "junctions of semiconductors and insulators", "design": {"substrate": "BaO2", "film": "Sr3Ti2O7", "fit": 1}, "method": "One abrupt interface between two stoichiometric slabs in vacuum, at 0 K, with the film strained to the substrate. Indices are on the axes of each space group's standard setting. Each crystal was relaxed beforehand in r²SCAN+rVV10 in VASP. The learned potential PET-MAD ranked its faces and endings, and with D3 chose the arrangement, and but for magnetic metals and some other magnets set the film's thinning and inner displacements and each slab's far face, which DFT holds as they are. r²SCAN+rVV10 in our DFT code (PAW, 480 eV, dipole correction) relaxed up to 6 Å on each side of the interface, and the same atoms of each slab alone, for up to three pairs of endings. The values are those of the pair with the highest work of separation less the cost of its two cuts, which is the potential's less what the bare slabs gain in DFT. Band edges are those of the unstrained bulk crystals in HSE06, plus any spin–orbit shift from r²SCAN in VASP, lined up by the atoms' potentials in each slab's middle, and followed to the interface along any field there.", "check_against_measurements": {"summary": "The valence offsets were compared with published measurements on 103 pairs, whatever face was measured, and the conduction offsets on 40, many of them derived from measured gaps. They were 0.91 and 0.93 eV off (root mean square). Half of the valence offsets were within 0.38 eV, but 19 missed by over 1 eV, and the worst by 3.9 eV. Sorted afterwards, those with a face that is said to be made neutral by a partly filled plane, or with a warning of a field, did no better than predicting no change, and those with a gap of over 6 eV were about 1.2 eV off. The work and the dipole are unchecked. About a fifth of the library was added after this comparison: most of its magnets, ordered alloys and semimetals, every crystal of over 24 atoms, and those with Pr, Nd or a noble gas.", "properties": {"valence offset": {"bar": "missed, with a mean error in a change of 0.92 eV, against a bar of 0.35 and 1.76 for predicting no change", "least_change_taken_as_resolved": "0.95 eV"}, "conduction offset": {"bar": "missed, with a mean error in a change of 0.70 eV, against a bar of 0.35 and 1.42 for predicting no change", "least_change_taken_as_resolved": "0.95 eV"}}}, "known_limit": "Our DFT code often warns that a k-mesh, which is shifted off Γ, lacks the crystal's symmetry. For 107 bulk crystals with that warning, the HSE06 gaps were within 0.1 eV of VASP's. Its effect on the slabs is untested.", "warnings": ["Nothing tests how far the two crystals would react in time, or whether this interface could be grown. Other faces, endings or oxygen contents can give very different values."], "substrate": {"formula": "BaO2", "space_group": "I4/mmm", "lattice_lengths_A": [3.79, 3.79, 6.813], "face": "(001)", "cells_in_the_ending": 1, "outer_planes_before_relaxing": "O, Ba at 0.7 Å, O at 1.5 Å", "on_the_relaxed_bare_face": "each element's outermost atom lies at a depth of 0.0 Å for O and 0.8 Å for Ba", "hse06_gap_eV": 3.86, "r2scan_rvv10_gap_without_spin_orbit_coupling_eV": 2.68, "spin_orbit_coupling_included": true, "bare_ionisation_energy_eV": 5.54, "bare_electron_affinity_eV": 1.68}, "film": {"formula": "Sr3Ti2O7", "space_group": "I4/mmm", "lattice_lengths_A": [3.896, 3.896, 20.329], "face": "(001)", "cells_in_the_ending": 1, "outer_planes_before_relaxing": "SrO, TiO₂ at 2.0 Å", "on_the_relaxed_bare_face": "each element's outermost atom lies at a depth of 0.0 Å for O, 0.2 Å for Sr and 2.0 Å for Ti", "note": "The lattice lengths are the unstrained crystal's, and the bare levels the strained film's.", "hse06_gap_eV": 3.45, "r2scan_rvv10_gap_without_spin_orbit_coupling_eV": 2.35, "spin_orbit_coupling_included": true, "bare_ionisation_energy_eV": 4.54, "bare_electron_affinity_eV": 1.09}, "fit": "1 cell of Sr₃Ti₂O₇(001) on 1 of BaO₂(001), with [100] along [100], in 14.4 Å² and 42 atoms; the film is strained by −2.7% and −2.7% in the plane and +2.1% along its normal", "values": {"valence_offset_eV": 0.16, "conduction_offset_eV": -0.24, "work_of_separation_J_per_m2": 1.24, "shortest_distance_across_A": 2.39, "interface_dipole_eV": -0.84, "alignment": "straddling (type I), with the lower conduction edge in Sr₃Ti₂O₇ and the higher valence edge in Sr₃Ti₂O₇"}, "standard_errors": {}, "definitions": {"valence_offset_eV": "The film's valence edge less the substrate's.", "conduction_offset_eV": "The film's conduction edge less the substrate's.", "work_of_separation_J_per_m2": "The energy to part the interface into two relaxed slabs, with the film still strained.", "shortest_distance_across_A": "The shortest distance between an atom of the substrate and one of the film.", "interface_dipole_eV": "How far joining raises the film's levels against the substrate's, from where a common vacuum level puts them."}, "search": ["the learned potential PET-MAD, with D3's dispersion, relaxed 32 placings, and has a work of separation of 1.24 J/m² for this one", "BaO₂ ends, before relaxing and in one cell of its face, in O, Ba at 0.7 Å, O at 1.5 Å", "Sr₃Ti₂O₇ ends, before relaxing and in one cell of its face, in SrO, TiO₂ at 2.0 Å"], "other_endings": [], "bonding": "shortest distance across 2.39 Å (Sr–O, the film's atom first); contacts within 1.17 times their covalent radii and 0.7 Å of both atoms' shortest: Sr–O 7.0 per nm² at 2.39 Å, O–Ba 7.0 per nm² at 2.87 Å", "structure": {"cell_A": [[3.79, 0.0, 0.0], [0.0, 3.79, 0.0], [0.0, 0.0, 53.76]], "symbols": "O Ba O O Ba O O Ba O O Ba O O Ba O O Ba O O Sr Ti O O Sr O O O Ti Sr O O Sr Ti O O Sr O O O Ti Sr O", "substrate_atoms": 18, "positions_from_the_learned_potential_A": [[3.79, 3.78, 7.38], [1.89, 1.88, 8.14], [3.78, 3.78, 8.87], [1.89, 1.9, 10.78], [3.79, 3.78, 11.52], [1.9, 1.9, 12.26], [3.79, 3.79, 14.17], [1.9, 1.9, 14.92], [0.0, 0.0, 15.66], [1.9, 1.9, 17.58], [0.0, 0.0, 18.32], [1.9, 1.9, 19.07], [3.79, 3.79, 20.99], [1.89, 1.89, 21.71], [0.0, 0.0, 22.47], [1.9, 1.9, 24.38], [0.0, 0.0, 25.13], [1.9, 1.9, 25.85], [1.9, 1.9, 46.38], [0.01, 0.01, 46.21], [1.9, 1.9, 44.43], [0.0, 1.9, 44.39], [1.9, 0.0, 44.39], [0.0, 0.0, 42.38], [1.9, 1.9, 42.4], [0.0, 1.9, 40.42], [1.9, 0.0, 40.42], [1.9, 1.9, 40.4], [0.0, 0.0, 38.56], [1.9, 1.9, 38.4], [0.0, 0.0, 36.06], [1.9, 1.9, 35.89], [0.0, 0.0, 34.06], [1.9, 0.0, 34.03], [0.0, 1.9, 34.03], [1.9, 1.9, 32.06], [0.0, 0.0, 32.06], [1.9, 0.0, 30.08], [0.0, 1.9, 30.08], [0.0, 0.0, 30.03], [1.9, 1.9, 28.25], [0.0, 0.0, 28.07]], "relaxed_positions_A": [[3.79, 3.78, 7.38], [1.89, 1.88, 8.14], [3.78, 3.78, 8.87], [1.89, 1.9, 10.78], [3.79, 3.78, 11.52], [1.9, 1.9, 12.26], [3.79, 3.79, 14.17], [1.9, 1.9, 14.92], [0.0, 0.0, 15.66], [1.9, 1.9, 17.58], [0.0, 0.0, 18.32], [1.9, 1.9, 19.07], [3.79, 3.79, 20.99], [1.89, 1.89, 21.72], [0.0, 0.0, 22.47], [1.9, 1.9, 24.38], [0.0, 0.0, 25.17], [1.9, 1.9, 25.85], [1.9, 1.9, 46.37], [0.0, 0.0, 46.2], [1.9, 1.9, 44.42], [0.0, 1.9, 44.38], [1.9, 0.0, 44.38], [0.0, 0.0, 42.37], [1.9, 1.9, 42.38], [0.0, 1.9, 40.41], [1.9, 0.0, 40.41], [1.9, 1.9, 40.38], [0.0, 0.0, 38.55], [1.9, 1.9, 38.39], [0.0, 0.0, 36.04], [1.9, 1.9, 35.88], [0.0, 0.0, 34.04], [1.9, 0.0, 34.02], [0.0, 1.9, 34.02], [1.9, 1.9, 32.05], [0.0, 0.0, 32.04], [1.9, 0.0, 30.06], [0.0, 1.9, 30.06], [0.0, 0.0, 30.02], [1.9, 1.9, 28.24], [0.0, 0.0, 28.04]], "largest_force_eV_per_A": 0.026}, "notes_on_the_results": {"warnings": ["In the slab of Sr₃Ti₂O₇, the elements' potentials have shifted from the bulk's by amounts that differ by 0.33 eV, and their mean places its edges."]}, "run_times": ["structure search with the learned potential PET-MAD and D3 (42 atoms): 87 s on 16 vCPUs (AMD EPYC).", "r²SCAN+rVV10 potentials and edges of a bulk crystal in our DFT code, 2 runs (3 to 12 atoms): 4 to 9 s each on 16 vCPUs (AMD EPYC, Intel Xeon).", "HSE06 band edges of a bulk crystal in our DFT code, 2 runs (3 to 12 atoms): 8 to 14 s each on 16 vCPUs (AMD EPYC).", "r²SCAN+rVV10 relaxation of a slab in our DFT code, 3 runs (18 to 42 atoms): 18 to 81 s each on 16 vCPUs (AMD EPYC).", "r²SCAN+rVV10 single point of a slab in our DFT code, 3 runs (18 to 42 atoms): 9 to 36 s each on 16 vCPUs (AMD EPYC)."]}